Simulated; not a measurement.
{"property": "segregation of a dopant, solute or vacancy to a planar fault", "host": "CdTe", "host_structure": "zinc-blende", "fault": "intrinsic stacking fault on (1 1 1)", "guest": "interstitial Na, at a charge of +1", "series": ["Interstitials at the intrinsic stacking fault on (1 1 1) in zinc-blende CdTe"], "definition": "A segregation energy is that of the cell with the guest at a site, less that with it at the reference, 9.0 Å from the fault's middle. A negative one means that the fault binds the guest. The cell has a uniform background of opposite charge, and no free carriers. The record is for this charge alone, which needn't be the stable one. The fault is polar: in r²SCAN an electron's potential energy steps by +0.015 eV across it, as the height rises towards the cation face. So a positive guest lies 0.015 eV higher anywhere below the fault, until free carriers screen the step. Its energies are shifted to count from the crystal on the other side, with the repeated cell's own field taken out. Every method takes r²SCAN's step, so they agree more than they otherwise would.", "method": "r²SCAN, with plane waves and PAW, in a fixed periodic cell of 120 sites, in which the faults lie 19 Å apart and the guest 16.1 Å from its images. The learned potential PET-MAD, which knows no charge, relaxed 20 starts, in the empty spheres and bonds near the fault and far from it. r²SCAN relaxed every atom from 18 starts, among them the potential's lowest forms, shaken and without symmetry. The plane waves faded out smoothly about a cutoff of 390 eV, with Gaussian smearing of 0.01 eV, and energies are taken to zero width. The k-mesh was 2×2×1, shifted off Γ. The DFT code's search for lower electronic states ran on each final structure, and included magnetic ones. HSE06 and PBEsol repeated the main sites as single points on r²SCAN's structures, at 300 and 300 eV. The structures were scaled by 0.990 for PBEsol, which brings the pure host to that functional's own volume. There is no spin–orbit coupling, and no vibration or temperature. Neighbours are listed out to 3.46 Å, or to 1.22 times the nearest one's distance if that is more.", "known_errors": "No segregation energy has been checked against a measurement. Wider or longer cells moved ten guests' energies by 0.003 eV (3%) on average, and at most by 0.019. A search with about three times the starts, and harder shakes, changed one of 32 cases drawn at random by over 0.01 eV: an interstitial H, by 0.08. None of those guests had a lone pair.", "segregation_energy_on_the_lowest_site_found_in_the_fault's_own_layers_eV": {"r2SCAN": -0.162, "HSE06": -0.163, "PBEsol": -0.159}, "agreement": "The methods agree on the sign. They span 0.004, or 2% of their mean size.", "sites": [{"height_ang": 1.71, "segregation_energy_eV": {"r2SCAN": -0.162, "HSE06": -0.163, "PBEsol": -0.159}, "r2SCAN": {"neighbours_ang": "3 Te at 3.141, 3 Cd at 3.160, 3 Te at 3.397, 3 Cd at 3.748", "bader_charge_e": 0.84, "gap_on_a_mesh_that_misses_the_band_edges_eV": 2.15}}, {"height_ang": -2.09, "segregation_energy_eV": {"r2SCAN": -0.155}, "r2SCAN": {"neighbours_ang": "3 Te at 3.138, 3 Cd at 3.161, 3 Te at 3.402, 3 Cd at 3.747", "bader_charge_e": 0.84, "gap_on_a_mesh_that_misses_the_band_edges_eV": 2.11}}, {"height_ang": 5.22, "segregation_energy_eV": {"r2SCAN": -0.006}, "r2SCAN": {"neighbours_ang": "4 Cd at 3.075, 6 Te at 3.244", "bader_charge_e": 0.83, "gap_on_a_mesh_that_misses_the_band_edges_eV": 2.1}}, {"height_ang": -5.22, "segregation_energy_eV": {"r2SCAN": 0.122}, "r2SCAN": {"neighbours_ang": "4 Te at 2.924, 6 Cd at 3.368", "bader_charge_e": 0.82, "gap_on_a_mesh_that_misses_the_band_edges_eV": 2.08}}, {"height_ang": -6.16, "segregation_energy_eV": {"r2SCAN": 0.01}, "r2SCAN": {"neighbours_ang": "4 Cd at 3.075, 6 Te at 3.244", "bader_charge_e": 0.83, "gap_on_a_mesh_that_misses_the_band_edges_eV": 2.06}}, {"height_ang": 9.0, "role": "the reference", "stands_at_eV": 0.0, "r2SCAN": {"neighbours_ang": "4 Cd at 3.073, 6 Te at 3.244", "bader_charge_e": 0.83, "gap_on_a_mesh_that_misses_the_band_edges_eV": 2.06}}, {"height_ang": -9.0, "segregation_energy_eV": {"r2SCAN": 0.128}, "r2SCAN": {"neighbours_ang": "4 Te at 2.924, 6 Cd at 3.365", "bader_charge_e": 0.82, "gap_on_a_mesh_that_misses_the_band_edges_eV": 2.07}}], "clean_fault_r2SCAN": {"energy_mJ_per_m2": 9.3, "expansion_along_the_normal_ang": 0.017, "volume_for_each_site_ang3": 35.28}, "perfect_crystal_r2SCAN": {"space_group": "F-43m (216)", "unstrained_cell_to_which_the_indices_refer": {"a_ang": 6.558, "b_ang": 6.558, "c_ang": 6.558, "alpha": 90.0, "beta": 90.0, "gamma": 90.0}, "bulk_modulus_at_fixed_shape_and_sites_GPa": 40, "unstrained_gap_eV": 1.17}, "structures_r2SCAN": {"about": "The atoms are those nearest the guest, in Å from it, with z along the fault's normal.", "cell_ang": [[13.911, -8.031, 0.0], [0.0, 16.063, 0.0], [0.0, 0.0, 18.946]], "at_a_height_of_1.71_ang": ["Na 0.000 0.000 0.000", "Te -2.340 -1.351 1.602", "Te 2.340 -1.351 1.602", "Te 0.000 2.702 1.602", "Cd -2.496 -1.441 -1.296", "Cd 2.496 -1.441 -1.296", "Cd 0.000 2.882 -1.297", "Te 2.280 1.316 -2.146", "Te 0.000 -2.633 -2.146", "Te -2.280 1.317 -2.146", "Cd 2.350 1.357 2.585", "Cd 0.000 -2.714 2.585", "Cd -2.350 1.357 2.585"], "at_the_reference": ["Na 0.000 0.000 0.000", "Cd 0.000 0.000 3.073", "Cd -2.510 1.449 -1.024", "Cd 0.000 -2.898 -1.024", "Cd 2.510 1.449 -1.024", "Te -2.292 -1.324 -1.874", "Te 0.000 2.647 -1.874", "Te 2.292 -1.324 -1.874", "Te -2.296 1.326 1.873", "Te 0.000 -2.651 1.873", "Te 2.296 1.325 1.873"]}, "run_times": ["r²SCAN relaxation of the perfect crystal, in the DFT code (2 atoms): 9 s on 8 vCPUs (AMD EPYC).", "r²SCAN relaxation of a fault, with single points of it and of the perfect crystal, in the DFT code, 2 runs (10 to 28 atoms): 30 to 155 s each on 16 vCPUs (AMD EPYC).", "a search of a guest's sites and forms on the learned potential PET-MAD (120 atoms): 91 s on 16 vCPUs (Intel Xeon).", "r²SCAN runs of the wide cell without a guest, in the DFT code, 2 runs (120 atoms): 69 to 125 s each on 16 vCPUs (AMD EPYC, Intel Xeon).", "r²SCAN relaxation and single point of a guest at one site, in the DFT code, 18 runs (121 atoms): 334 to 1,428 s each on 16 vCPUs (AMD EPYC, Intel Xeon).", "HSE06 single points on r²SCAN's structures, in the DFT code (121 atoms): 42 s on one H100.", "PBEsol search for the perfect crystal's volume, in the DFT code (2 atoms): 4 s on 8 vCPUs (AMD EPYC).", "PBEsol single points on r²SCAN's structures, in the DFT code, 2 runs (121 atoms): 175 to 263 s each on 16 vCPUs (Intel Xeon)."]}